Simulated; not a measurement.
{"formula": "SrAu3In4", "space_group": "P4/mmm", "property": "plasma frequency and Fermi velocity", "method": {"name": "r²SCAN", "program": "The DFT code and BoltzTraP2 26.3.1", "known_error": "In our tests on 28 metals, its plasma frequencies missed the measured ones by 13% in the median and were mostly too high, most of all in the magnets Fe and FeSn, at 1.7 and 2.6 times the measured."}, "notes": ["BoltzTraP2 interpolated the bands from 671 irreducible k-points. The sums over the Fermi surface are at 300 K, without spin–orbit coupling. The plasma frequency is Drude's, unscreened. All electrons are taken to have one mean free path λ, which isn't calculated. Correlations that make electrons heavier are left out."], "values": {"plasma_frequency_eV": 5.97, "rms_fermi_velocity_1e5_m_per_s": 9.63, "resistivity_times_mean_free_path_1e-16_ohm_m2": 13.7, "lowest_plasma_frequency_eV": 4.68, "highest_plasma_frequency_eV": 6.52, "resistivity_times_mean_free_path_along_best_axis_1e-16_ohm_m2": 11.3, "resistivity_times_mean_free_path_along_worst_axis_1e-16_ohm_m2": 23.1}, "structure": {"cell": {"a": 4.566, "c": 9.359}, "sites": [["Sr", "1a", 0, 0, 0], ["Au", "1b", 0, 0, 0.5], ["Au", "2h", 0.5, 0.5, 0.145], ["In", "4i", 0, 0.5, 0.3214]], "relaxed_in": "r²SCAN", "starting_structure": "a guess, made by putting other elements into a known structure and scaling its cell"}, "ground_state": {"method": "r²SCAN", "program": "dft", "energy_above_hull_meV_per_atom": 0, "magnetic_order": "none"}, "notes_on_the_results": {"notes": ["The plasma frequency is 6.52 eV in the ab plane and 4.68 along c, with a root mean square of 5.97. On their own k-mesh, these sums have 0.36 states per eV and atom at the Fermi level.", "The resistivity times λ is 11.3 × 10⁻¹⁶ Ω m² in the ab plane and 23.1 along c, with a harmonic mean of 13.7."]}, "run_times": {"this_property": ["r²SCAN single point with band energies, 2 runs (8 atoms, 216 k-points): 16 s (bands at 50 k-points) and 24 s (bands at 108 k-points) on 4 vCPUs (AMD EPYC).", "r²SCAN single point with band energies, 5 runs (8 atoms, 216 k-points): from 15 s (bands at 256 k-points) to 23 s (bands at 320 k-points) on 16 vCPUs (AMD EPYC), summing to 94 s.", "BoltzTraP2, band interpolation and Boltzmann transport, 4 runs (8 atoms, 5 bands): from 8 s (50 irreducible k-points) to 17 s (671 irreducible k-points) on 4 vCPUs (AMD EPYC), summing to 45 s.", "Together these used 31 vCPU-minutes."]}}